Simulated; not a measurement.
{"formula": "Ca2Ni4InSi3", "space_group": "P-4m2", "property": "orbital make-up of the electronic states", "method": {"name": "r²SCAN, with Löwdin's projections of the states", "program": "our DFT code", "known_error": "In our tests on 61 crystals, our DFT code and VASP agreed within 0.05 eV on a centre and 1 point on a share nine times in ten, but another choice of orbitals often changes a share by 10 to 60% of itself, and typically moves a centre by 0.1 eV, or by 0.3 for an early metal's d and 0.7 for a metal's p."}, "notes": ["Our DFT code projects the states on free atoms' orbitals, made orthogonal by Löwdin's method, and our own script averages over energy, so counts and shares are approximate.", "A shell's centre is the mean energy of the middle 80% of its filled states, over all its element's atoms, and its marks are the means around their 10% and 90% points. Its count includes its share of the bonds, so a formally empty shell has one too.", "Energies are from the Fermi level, and states are counted down to −12 eV, or −17 for In 5s, In 5p and Si 3p. A shell may have gaps between its marks, so its centre is a mean and needn't be a level. Weight in a distant band can pull a mark far out, and the centre too.", "Densities of states are of both spins, and are converged to about 5%, except beside narrow peaks and in dips. Those at the Fermi level are averaged over about 0.1 eV, so beside a steep edge they take in its tail.", "The rest of the states lies in shells that aren't named, such as most elements' outer s, or in no orbital, as between the atoms. Most metals' empty p shells aren't projected on, so their neighbours' counts and shares take in part of that weight.", "The empty d shell of Ca is projected on for the shares, and not for the counts.", "The d shell of Ca is wide enough to take in part of the neighbours' states, so its weight at the Fermi level can be too high.", "These states are calculated without spin–orbit coupling, which would split In 5p."], "structure": {"cell": {"a": 4.077, "c": 9.671}, "sites": [["Ca", "2g", 0, 0.5, 0.2386], ["Ni", "1a", 0, 0, 0], ["Ni", "1b", 0.5, 0.5, 0], ["Ni", "2g", 0, 0.5, 0.6499], ["In", "1c", 0.5, 0.5, 0.5], ["Si", "1d", 0, 0, 0.5], ["Si", "2g", 0, 0.5, 0.8855]], "relaxed_in": "r²SCAN", "starting_structure": "a guess, made by putting other elements into a known structure and scaling its cell"}, "values": {"filled_shells": {"Ni 3d": {"electrons_per_atom": 8.9, "centre_eV": -2.1, "lower_mark_eV": -3.5, "upper_mark_eV": -1.0}, "In 5s": {"electrons_per_atom": 1.3, "centre_eV": -6.2, "lower_mark_eV": -9.8, "upper_mark_eV": -2.1}, "In 5p": {"electrons_per_atom": 2.4, "centre_eV": -3.57, "lower_mark_eV": -8.8, "upper_mark_eV": -0.5}, "Si 3p": {"electrons_per_atom": 3.3, "centre_eV": -3.32, "lower_mark_eV": -5.6, "upper_mark_eV": -0.7}}, "states_at_the_fermi_level_per_eV_per_atom": 0.58, "mean_states_per_eV_per_atom_in_ranges_from_the_fermi_level": {"−1.5 to 0 eV": 0.65, "−0.3 to 0 eV": 0.63, "0 to 0.3 eV": 0.52, "0 to 1.5 eV": 0.4}, "shares_at_the_fermi_level_percent": {"Ni 3d": 41, "Si 3p": 25, "Ca 3d": 15, "In 5p": 8, "In 5s": 1, "the rest": 11}, "states_at_the_fermi_level_per_eV_per_atom_of_its_element": {"Ca 3d": 0.43, "Ni 3d": 0.59, "In 5s": 0.048, "In 5p": 0.46, "Si 3p": 0.49}}, "ground_state": {"method": "r²SCAN", "program": "our DFT code", "energy_above_hull_meV_per_atom": 108, "magnetic_order": "none"}, "notes_on_the_results": {"notes": ["Within 1.5 eV of the Fermi level the density of states, per eV and atom and averaged over about 0.1 eV, is highest (1.21) at the lower end of that range. Within 1.5 eV of the Fermi level it is lowest (0.31) at +1.45 eV."]}, "run_times": {"this_property": ["Our DFT code, r²SCAN single point with density of states, 2 runs (10 atoms, 324 k-points, 1,792-point k-mesh for the density of states): 26 to 32 s each on 16 vCPUs (AMD EPYC).", "Of these, the runs added for the analysis of the shells (methods run: r²SCAN) used 6.9 vCPU-minutes.", "Of these, the runs added for the analysis of the Fermi level (methods run: r²SCAN) used 8.5 vCPU-minutes.", "A calculation may also rest on runs that weren't added for it."]}}